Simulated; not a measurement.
{"reaction": "SiH2I2 + F → SiHI2 + HF", "what": "Abstraction in the gas: F takes H from Si.", "about": "One reaction of two uncharged molecules in the gas. The first is a precursor for atomic layer or chemical vapour deposition, a fragment of one or the product of its earlier exchanges, and the other a co-reactant, etchant, by-product or radical that it may meet. Such reactions run where doses overlap, and are only analogues of those on a surface. The reaction was listed by rule, so the same pair may react faster in another way, and its molecules may never have been made. Each is taken as a monomer, though some, such as BH3 and many of Al's, dimerise. Formulas show which atoms are joined, and no multiple bonds.", "method": {"program": "PySCF 2.15.1, in Gaussian basis sets with density fitting. Elements beyond Kr have scalar-relativistic core potentials, and lighter ones no relativity.", "search": "The learned potential OrbMol-v2 searched each molecule's shapes, conformers and spins. It sought the path from random guesses with the bonds half made, and by drawing the free molecules together, and followed each saddle down on both sides. Isomers of one complex are taken to interconvert freely.", "structures": "The lowest few forms of each molecule and the lowest path's saddles were relaxed in ωB97X-D3(BJ), in def2-TZVP with def2-SVP on C and H. So were that path's intermediates, and the reactants' complex and the deepest one where the potential binds them by over 34 kJ/mol, in one whole spin. That functional also gave the harmonic vibrations (by finite differences), the dipoles, the Mayer bond orders and the Hirshfeld charges, whose free atoms are spherical, spin-restricted Hartree–Fock ones.", "energies": "Single points on those structures in def2-TZVPD, with no counterpoise correction. ωB97M-V is the main method, and each molecule has the spin that is lowest in it. Open shells are unrestricted, and so is a singlet saddle, pair's complex or molecule with a partly filled d shell, where ωB97X-D3(BJ) finds that lower. Those states were tested for stability only in that functional, from which the others start. The d⁰ molecules of Cr, Ru and Os were tested too, unless a doubt says otherwise, but are taken as open shells only where all four functionals prefer that by 8 kJ/mol or more, since exact exchange favours it. Other singlet molecules are restricted and untested. r²SCAN has no exact exchange, and usually puts barriers too low. Spin–orbit coupling is left out, but for the levels of free O, OH and halogen atoms, which are from separate first-order PBE0 runs in our DFT code.", "CCSD(T)": "On restricted Hartree–Fock orbitals with a frozen core, in def2-TZVPP, plus MP2's change on going to def2-QZVPP. It isn't extrapolated to a complete basis. Transition metals' outer s and p shells, and the d shells of Ga to Br and In to I, are correlated in these valence bases with no counterpoise correction, which overbinds their saddles and complexes (by up to 26 kJ/mol, or 39%, in a few tests in MP2).", "thermal_terms": "Ideal gases at 1 bar, of rigid rotors with unscaled harmonic vibrations, each in one conformer. The entropy of modes under about 100 cm⁻¹ is damped by Grimme's formula. All the methods share these terms."}, "known_errors": ["Against measurements on small molecules, ωB97M-V missed three of our five marks. Its reaction enthalpies are off by 7 kJ/mol on average (8%) in 27 cases with no transition metal, which passed, and by 20 (24%) in 14 with one, which missed. Its 16 rates of abstraction are off threefold on average, which passed. Its 12 other rates are off twentyfold, and their changes between like cases by 106%, which missed. The worst are its only two of transition metals: Ti(NMe2)4 with NH3 is ten million times too slow, for no known reason, and Fe(CO)4 with H2, which changes spin, 20,000 times too fast. Its 20 activation energies are off by 7 kJ/mol (42%), which missed. In that order CCSD(T), which lacks that Ti case, is off by 6%, 16%, elevenfold, eightfold and 21%. Four more cases have no calculated rate. Nearly all the rates are of silanes and germanes, and none is of Mo, W, Ru, Rh or Ir, nor of an exchange between centres, a silylation, an addition to an oxo or a transfer of O.", "In 47 random cases with a rate, most of them small, a separate search from other random starts gave one over ten times higher in 1 (2%), by 300,000 times, and over ten times lower in 2.", "DFT refines only the potential's lowest saddle for a stage, unless that fails. "], "molecules": {"SiH2I2": {"spin": "singlet", "reacting_bonds": ["Si–H 1.48 Å, order 0.94"], "charges_e": ["Si +0.24"], "dipole_D": 0.84, "symmetry_number": 2}, "F": {"spin": "doublet", "dipole_D": 0.0, "symmetry_number": 1}, "SiHI2": {"spin": "doublet", "dipole_D": 0.62, "symmetry_number": 1}, "HF": {"spin": "singlet", "reacting_bonds": ["F–H 0.93 Å, order 0.97"], "charges_e": ["F -0.22"], "dipole_D": 1.9, "symmetry_number": 1}}, "reaction_enthalpy_at_298_K_kJ_mol": {"ωB97M-V": -193.8, "PW6B95-D3(BJ)": -204.4, "PBE0-D3(BJ)": -204.6, "r²SCAN-D4": -210.8, "CCSD(T)": -200.4, "range": "17.0 kJ/mol, 8% of their mean size", "signs": "agree"}, "of_which_zero_point_kJ_mol": 0.2, "reaction_entropy_at_298_K_J_mol_K": 24.4, "ωB97M-V_reaction_free_energy_at_1_bar_kJ_mol": {"100 °C": -202.9, "200 °C": -205.3, "300 °C": -207.6, "400 °C": -209.8}, "paths": [{"whole_spin": "doublet", "tries": 240, "path": "The lowest found, which DFT didn't confirm whole, so it has no rate. A lower one may exist.", "stages": [{"no_saddle_in_DFT": "The potential has one between the reactants' complex and the products' complex. DFT converged no saddle from it.", "electronic_energy_of_the_potentials_saddle_over_the_free_reactants_kJ_mol": {"ωB97M-V": -1.0, "PW6B95-D3(BJ)": -1.5, "PBE0-D3(BJ)": -1.2, "r²SCAN-D4": -1.2, "range": "0.5 kJ/mol, of values near zero", "signs": "too near zero to tell"}}]}], "run_times": ["search over shapes, conformers and spins, with the learned potential OrbMol-v2, 3 runs (2 to 5 atoms): 11 to 13 s each on 4 vCPUs (AMD EPYC).", "ωB97X-D3(BJ) relaxations and vibrations, and single points in four functionals, in PySCF, 4 runs (1 to 5 atoms): 7 to 191 s each on 4 vCPUs (AMD EPYC, Intel Xeon).", "search for a reaction's path, with the learned potential OrbMol-v2, 2 runs (6 atoms): 111 to 258 s each on 16 vCPUs (AMD EPYC).", "ωB97X-D3(BJ) saddle search and vibrations, and single points in four functionals, in PySCF (6 atoms): 1,271 s on 8 vCPUs (AMD EPYC).", "CCSD(T) in a triple-zeta basis, and MP2 in that and a quadruple-zeta one, in PySCF, 2 runs (4 to 5 atoms): 122 to 454 s each on 8 vCPUs (AMD EPYC).", "CCSD(T) in a triple-zeta basis, and MP2 in that and a quadruple-zeta one, in PySCF, 2 runs (1 to 2 atoms): 4 to 5 s each on 4 vCPUs (AMD EPYC, Intel Xeon)."]}